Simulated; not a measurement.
{"formula": "Nb15W", "space_group": "Cmmm", "property": "plasma frequency and Fermi velocity", "method": {"name": "r²SCAN", "program": "The DFT code and BoltzTraP2 26.3.1", "known_error": "In our tests on 28 metals, its plasma frequencies missed the measured ones by 13% in the median and were mostly too high, most of all in the magnets Fe and FeSn, at 1.7 and 2.6 times the measured."}, "notes": ["BoltzTraP2 interpolated the bands from 12844 irreducible k-points. The sums over the Fermi surface are at 300 K, without spin–orbit coupling. The plasma frequency is Drude's, unscreened. All electrons are taken to have one mean free path λ, which isn't calculated. Correlations that make electrons heavier are left out."], "values": {"plasma_frequency_eV": 7.1, "rms_fermi_velocity_1e5_m_per_s": 5.17, "resistivity_times_mean_free_path_1e-16_ohm_m2": 5.45, "lowest_plasma_frequency_eV": 6.49, "highest_plasma_frequency_eV": 8.04, "resistivity_times_mean_free_path_along_best_axis_1e-16_ohm_m2": 4.28, "resistivity_times_mean_free_path_along_worst_axis_1e-16_ohm_m2": 6.53}, "structure": {"cell": {"a": 6.582, "b": 9.308, "c": 9.327}, "sites": [["Nb", "2a", 0, 0, 0], ["Nb", "2b", 0.5, 0, 0], ["Nb", "2c", 0.5, 0, 0.5], ["Nb", "4e", 0.25, 0.25, 0], ["Nb", "4f", 0.25, 0.25, 0.5], ["Nb", "8n", 0, 0.2499, 0.2497], ["Nb", "8o", 0.2474, 0, 0.2554], ["W", "2d", 0, 0, 0.5]], "relaxed_in": "r²SCAN", "starting_structure": "a guess, made by putting other elements into another crystal's structure, and relaxing or resizing it with learned potentials"}, "ground_state": {"method": "r²SCAN", "program": "dft", "energy_above_hull_meV_per_atom": 5, "magnetic_order": "none"}, "notes_on_the_results": {"notes": ["The plasma frequency is 8.04 eV along a, 6.68 along b and 6.49 along c, with a root mean square of 7.10. On their own k-mesh, these sums have 1.29 states per eV and atom at the Fermi level.", "The resistivity times λ is 4.28 × 10⁻¹⁶ Ω m² along a, 6.10 along b and 6.53 along c, with a harmonic mean of 5.45."]}, "run_times": {"this_property": ["r²SCAN single point with band energies, 37 runs (16 atoms, 144 k-points): from 8 s (bands at 55 k-points) to 2.4 min (bands at 857 k-points) on 16 vCPUs, summing to 25 min.", "BoltzTraP2, band interpolation and Boltzmann transport, 5 runs (16 atoms, 18 bands): from 9 s (55 irreducible k-points) to 39 s (2,316 irreducible k-points) on 4 vCPUs (AMD EPYC), summing to 87 s.", "BoltzTraP2, band interpolation and Boltzmann transport, 2 runs (16 atoms, 18 bands): 2.4 min (6,308 irreducible k-points) and 11 min (12,844 irreducible k-points) on 32 vCPUs.", "Together these used 14 vCPU-hours."]}}